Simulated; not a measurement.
{"material": "Fm-3m HfB₁₂(100) on P6₃mc ZnO(10-10)", "family": "metals on semiconductors and insulators", "design": {"substrate": "ZnO", "film": "HfB12", "fit": 1}, "method": "One abrupt interface between two stoichiometric slabs in vacuum, at 0 K, with the film strained to the substrate. Indices are on the axes of each space group's standard setting. Each crystal was relaxed beforehand in r²SCAN+rVV10 in VASP. The learned potential PET-MAD ranked its faces and endings, and with D3 chose the arrangement, and but for magnetic metals and some other magnets set the film's thinning and inner displacements and each slab's far face, which DFT holds as they are. r²SCAN+rVV10 in our DFT code (PAW, 480 eV, dipole correction) relaxed up to 6 Å on each side of the interface, and the same atoms of each slab alone, for up to three pairs of endings. The values are those of the pair with the highest work of separation less the cost of its two cuts, which is the potential's less what the bare slabs gain in DFT. Band edges are those of the unstrained bulk crystals in HSE06, plus any spin–orbit shift from r²SCAN in VASP, lined up by the atoms' potentials in each slab's middle, and followed to the interface along any field there.", "check_against_measurements": {"summary": "The barriers were compared with published measurements on 249 pairs, whatever face was measured and with a pair's two barriers related by its measured gap, and were 0.45 eV off for electrons and 0.53 for holes (root mean square), with the largest misses on wide gaps. Their differences between two substrates under one metal beat predicting none, though for electrons only narrowly without the gaps of over 5 eV, but those between two metals on one substrate didn't: they were 0.44 eV off against 0.38, though 70% of those measured at 0.2 eV or more had the right sign. The works were compared with those of 62 pairs, mostly from liquid drops on ceramics or glass and then raised by 28% (the median by which the solid metals' calculated surface energies exceed their liquids' measured surface tensions), and were 0.76 J/m² too high on average, most of all on nitrides, SiC and diamond, and their differences were worse than predicting none (1.04 against 0.54 J/m²). The dipole is unchecked. Where two metals' barriers were calculated to differ by 0.65 eV or more, the measured difference was typically a third of that, so a ranking of metals is the calculation's, and may not hold in real contacts. The 25 electron barriers that were calculated at 0.6 eV or less, with 1.5 eV or more for holes, were 0.5 eV too low on average. About a fifth of the library was added after this comparison: most of its magnets, ordered alloys and semimetals, every crystal of over 24 atoms, and those with Pr, Nd or a noble gas. Eleven electron barriers with those metals, seven of them Cr's, were then 0.77 eV off, or 0.43 without Cr on BN, which was 2.2 eV too low. Three more were stopped unfinished.", "properties": {"electron barrier": {"bar": "missed, with an error in a change of substrate of 0.63 eV, against a bar of 0.40 and 1.31 for predicting no change", "least_change_taken_as_resolved": "0.65 eV"}, "hole barrier": {"bar": "missed, with an error in a change of substrate of 0.80 eV, against a bar of 0.40 and 1.71 for predicting no change", "least_change_taken_as_resolved": "0.8 eV"}}, "failed": {"a barrier's change between two metals on one substrate": "an error of 0.44 eV, against a bar of 0.40 and 0.38 for predicting no change", "work of separation": "an error in a change of 1.04 J/m², against a bar of 0.45 and 0.54 for predicting no change"}}, "known_limit": "Against measurements of liquid metals on crystals with a gap, this method's works of separation did worse than predicting no change. They are those of ideal, clean faces, and can be many times the measured ones, above all on diamond, SiC and nitrides.", "warnings": ["Nothing tests how far the two crystals would react in time, or whether this interface could be grown. Other faces, endings or oxygen contents can give very different values."], "caution": "Some of these results are doubtful; see the notes after them.", "substrate": {"formula": "ZnO", "space_group": "P6_3mc", "lattice_lengths_A": [3.232, 3.232, 5.202], "face": "(10-10)", "cells_in_the_ending": 1, "outer_planes_before_relaxing": "ZnO, ZnO at 0.9 Å, ZnO at 2.8 Å", "on_the_relaxed_bare_face": "each element's outermost atom lies at a depth of 0.0 Å for O and 0.3 Å for Zn", "hse06_gap_eV": 2.52, "r2scan_rvv10_gap_without_spin_orbit_coupling_eV": 1.19, "spin_orbit_coupling_included": true, "bare_ionisation_energy_eV": 7.07, "bare_electron_affinity_eV": 4.55}, "film": {"formula": "HfB12", "space_group": "Fm-3m", "lattice_lengths_A": [7.364, 7.364, 7.364], "face": "(100)", "cells_in_the_ending": 1, "outer_planes_before_relaxing": "HfB₄, B₄ at 1.3 Å, B₄ at 2.4 Å", "on_the_relaxed_bare_face": "each element's outermost atom lies at a depth of 0.0 Å for B and 0.4 Å for Hf", "note": "The lattice lengths are the unstrained crystal's, and the bare levels the strained film's.", "bare_work_function_eV": 4.18}, "fit": "3 cells of HfB₁₂(100) on 5 of ZnO(10-10), with [011] along [0001], in 84.1 Å² and 277 atoms; the film is strained by +3.5% and −0.1% in the plane and −0.8% along its normal", "values": {"electron_barrier_eV": -0.17, "hole_barrier_eV": 2.69, "work_of_separation_J_per_m2": 2.45, "shortest_distance_across_A": 1.48, "interface_dipole_eV": -0.2}, "standard_errors": {"electron_barrier_eV": 0.2, "hole_barrier_eV": 0.2, "interface_dipole_eV": 0.2}, "definitions": {"electron_barrier_eV": "The substrate's conduction edge less the Fermi level.", "hole_barrier_eV": "The Fermi level less the substrate's valence edge.", "work_of_separation_J_per_m2": "The energy to part the interface into two relaxed slabs, with the film still strained.", "shortest_distance_across_A": "The shortest distance between an atom of the substrate and one of the film.", "interface_dipole_eV": "How far joining raises the film's levels against the substrate's, from where a common vacuum level puts them.", "standard_errors": "Rough allowances for tied endings, a field in a slab, charge in r²SCAN's bands or a semimetal's gap on the k-mesh. They aren't statistical, and leave out the method's own error."}, "search": ["the learned potential PET-MAD, with D3's dispersion, relaxed 32 placings of 2 pairs of endings, and has a work of separation of 2.50 J/m² for this one", "ZnO ends, before relaxing and in one cell of its face, in ZnO, ZnO at 0.9 Å, ZnO at 2.8 Å", "HfB₁₂ ends, before relaxing and in one cell of its face, in HfB₄, B₄ at 1.3 Å, B₄ at 2.4 Å"], "other_endings": ["in the same DFT with HfB₁₂ ending in B₄, B₄ at 1.2 Å, HfB₄ at 2.4 Å, which ranks 0.17 J/m² behind: electron barrier −0.21 eV, hole barrier 2.74 eV, dipole +0.55 eV and work of separation 2.33 J/m², with a bare work function of 4.89 eV for HfB₁₂ and B–O nearest across (its joined cell's furthest atom, of B, moved 1.00 Å; less sure, for charge in r²SCAN's own bands and a negative barrier)"], "bonding": "shortest distance across 1.48 Å (B–O, the film's atom first); contacts within 1.17 times their covalent radii and 0.7 Å of both atoms' shortest: B–O 2.4 per nm² at 1.48 Å, B–Zn 9.5 per nm² at 2.08–2.31 Å, Hf–O 3.6 per nm² at 2.10–2.17 Å", "structure": {"cell_A": [[0.0, 5.202, 0.0], [-16.16, 0.0, 0.0], [0.0, 0.0, 46.08]], "symbols": "Zn O Zn O Zn O Zn O Zn O Zn O Zn O Zn O Zn O Zn O Zn O Zn O Zn O Zn O Zn O Zn O Zn O Zn O Zn O Zn O Zn O Zn O Zn O Zn O Zn O Zn O Zn O Zn O Zn O Zn O Zn O Zn O Zn O Zn O Zn O Zn O Zn O Zn O Zn O Zn O Zn O Zn O Zn O Zn O Zn O Zn O Zn O Zn O Zn O Zn O Zn O Zn O Zn O Zn O Zn O Zn O Zn O Zn O Zn O Zn O Zn O Zn O Zn O Zn O Zn O Zn O Zn O Zn O Zn O Zn O Zn O Zn O Zn O Zn O Zn O Zn O Zn O Zn O Zn O Zn O B B B B B B B B Hf B B B B B B B B B B B B Hf B B B B B B B B B B B B Hf B B B B B B B B B B B B Hf B B B B B B B B B B B B Hf B B B B B B B B B B B B Hf B B B B B B B B B B B B Hf B B B B B B B B B B B B Hf B B B B B B B B B B B B Hf B B B B", "substrate_atoms": 160, "positions_from_the_learned_potential_A": [[-11.32, 5.03, 7.37], [-11.32, 3.22, 7.05], [-9.7, 2.61, 7.85], [-9.7, 0.64, 7.97], [-9.7, 5.19, 9.88], [-9.7, 3.23, 9.8], [-11.31, 2.62, 10.72], [-11.31, 0.64, 10.75], [-11.31, 0.0, 12.61], [-11.31, 3.23, 12.61], [-9.7, 2.6, 13.54], [-9.7, 0.63, 13.54], [-9.7, 0.0, 15.41], [-9.7, 3.23, 15.41], [-11.31, 2.6, 16.34], [-11.31, 0.63, 16.34], [-11.31, 0.0, 18.21], [-11.31, 3.23, 18.21], [-9.7, 2.6, 19.14], [-9.7, 0.63, 19.14], [-9.7, 0.0, 21.0], [-9.7, 3.23, 21.0], [-11.31, 2.6, 21.94], [-11.31, 0.63, 21.94], [-11.32, 0.0, 23.79], [-11.31, 3.23, 23.81], [-12.92, 2.6, 24.73], [-12.92, 0.62, 24.79], [-9.73, 5.19, 26.61], [-9.71, 3.22, 26.6], [-11.31, 2.66, 27.61], [-11.31, 0.43, 27.68], [-8.09, 5.03, 7.37], [-8.08, 3.22, 7.05], [-6.47, 2.61, 7.85], [-6.47, 0.64, 7.97], [-6.47, 5.19, 9.88], [-6.47, 3.23, 9.8], [-8.08, 2.62, 10.72], [-8.08, 0.64, 10.75], [-8.08, 0.0, 12.61], [-8.08, 3.23, 12.61], [-6.46, 2.6, 13.54], [-6.46, 0.63, 13.54], [-6.46, 0.0, 15.41], [-6.46, 3.23, 15.41], [-8.08, 2.6, 16.34], [-8.08, 0.63, 16.34], [-8.08, 0.0, 18.21], [-8.08, 3.23, 18.21], [-6.46, 2.6, 19.14], [-6.46, 0.63, 19.14], [-6.46, 0.0, 21.0], [-6.46, 3.23, 21.0], [-8.08, 2.6, 21.94], [-8.08, 0.63, 21.94], [-8.12, 0.0, 23.77], [-8.11, 3.24, 23.8], [-9.7, 2.6, 24.73], [-9.71, 0.62, 24.79], [-6.55, 5.19, 26.49], [-6.47, 3.24, 26.49], [-8.06, 2.87, 27.65], [-8.19, 0.85, 27.68], [-4.86, 5.03, 7.37], [-4.85, 3.22, 7.05], [-3.23, 2.61, 7.85], [-3.24, 0.64, 7.97], [-3.23, 5.19, 9.88], [-3.23, 3.23, 9.8], [-4.85, 2.62, 10.72], [-4.85, 0.64, 10.75], [-4.85, 0.0, 12.61], [-4.85, 3.23, 12.61], [-3.23, 2.6, 13.54], [-3.23, 0.63, 13.54], [-3.23, 0.0, 15.41], [-3.23, 3.23, 15.41], [-4.85, 2.6, 16.34], [-4.85, 0.63, 16.34], [-4.85, 0.0, 18.21], [-4.85, 3.23, 18.21], [-3.23, 2.6, 19.14], [-3.23, 0.63, 19.14], [-3.23, 0.0, 21.0], [-3.23, 3.23, 21.0], [-4.85, 2.6, 21.94], [-4.85, 0.63, 21.94], [-4.82, 0.01, 23.8], [-4.84, 3.23, 23.79], [-6.47, 2.61, 24.64], [-6.49, 0.63, 24.7], [-3.23, 5.15, 26.77], [-3.23, 3.17, 26.54], [-4.86, 2.61, 27.49], [-5.06, 0.53, 27.61], [-1.62, 5.03, 7.37], [-1.62, 3.22, 7.05], [-0.0, 2.61, 7.85], [-0.01, 0.64, 7.97], [-0.0, 5.19, 9.88], [-0.0, 3.23, 9.8], [-1.62, 2.62, 10.72], [-1.62, 0.64, 10.75], [-1.62, 0.0, 12.61], [-1.62, 3.23, 12.61], [-0.0, 2.6, 13.54], [-0.0, 0.63, 13.54], [-0.0, 0.0, 15.41], [-0.0, 3.23, 15.41], [-1.62, 2.6, 16.34], [-1.62, 0.63, 16.34], [-1.62, 0.0, 18.21], [-1.62, 3.23, 18.21], [-0.0, 2.6, 19.14], [-0.0, 0.63, 19.14], [-0.0, 0.0, 21.0], [-0.0, 3.23, 21.0], [-1.62, 2.6, 21.94], [-1.62, 0.63, 21.94], [-1.64, 0.01, 23.81], [-1.63, 3.23, 23.79], [-3.23, 2.57, 24.69], [-3.23, 0.59, 24.87], [-16.07, 5.2, 26.5], [-16.15, 3.24, 26.48], [-1.59, 2.6, 27.48], [-1.41, 0.53, 27.61], [-14.55, 5.03, 7.37], [-14.55, 3.22, 7.05], [-12.93, 2.61, 7.85], [-12.94, 0.64, 7.97], [-12.93, 5.19, 9.88], [-12.93, 3.23, 9.8], [-14.55, 2.62, 10.72], [-14.55, 0.64, 10.75], [-14.54, 0.0, 12.61], [-14.54, 3.23, 12.61], [-12.93, 2.6, 13.54], [-12.93, 0.63, 13.54], [-12.93, 0.0, 15.41], [-12.93, 3.23, 15.41], [-14.54, 2.6, 16.34], [-14.54, 0.63, 16.34], [-14.54, 0.0, 18.21], [-14.54, 3.23, 18.21], [-12.93, 2.6, 19.14], [-12.93, 0.63, 19.14], [-12.93, 0.0, 21.0], [-12.93, 3.23, 21.0], [-14.54, 2.6, 21.94], [-14.54, 0.63, 21.94], [-14.51, 0.0, 23.77], [-14.51, 3.24, 23.8], [-16.15, 2.61, 24.64], [-16.13, 0.64, 24.7], [-12.9, 5.19, 26.62], [-12.91, 3.22, 26.61], [-14.56, 2.87, 27.65], [-14.44, 0.85, 27.68], [-15.69, 1.02, 39.03], [-12.33, 4.26, 39.03], [-11.9, 0.64, 38.93], [-16.13, 4.64, 38.95], [-14.66, 1.98, 38.25], [-13.36, 3.29, 38.25], [-12.96, 1.61, 37.99], [-15.06, 3.66, 38.01], [-0.54, 0.03, 36.56], [-14.08, 0.88, 36.83], [-13.98, 4.4, 36.83], [-15.83, 2.59, 36.83], [-12.19, 2.68, 36.83], [-13.1, 3.53, 35.57], [-14.93, 1.75, 35.56], [-14.91, 3.51, 35.57], [-13.11, 1.76, 35.58], [-12.23, 4.36, 34.38], [-15.8, 0.92, 34.37], [-15.8, 4.35, 34.37], [-12.23, 0.92, 34.38], [-13.76, 2.7, 33.19], [-0.6, 3.4, 33.2], [-0.51, 1.75, 33.1], [-13.17, 0.08, 33.12], [-14.9, 0.14, 33.11], [-15.92, 0.73, 31.75], [-12.28, 4.39, 31.83], [-12.3, 0.97, 31.82], [-15.72, 4.17, 32.06], [-15.15, 1.53, 30.38], [-13.18, 3.6, 30.53], [-13.29, 1.71, 30.55], [-14.84, 3.21, 30.91], [-0.85, 0.06, 29.64], [-14.5, 0.52, 29.07], [-14.61, 4.09, 29.44], [-15.89, 2.95, 29.53], [-12.11, 2.62, 29.67], [-10.3, 1.02, 39.03], [-6.95, 4.26, 39.03], [-6.51, 0.64, 38.93], [-10.75, 4.64, 38.95], [-9.28, 1.98, 38.25], [-7.97, 3.29, 38.25], [-7.58, 1.61, 37.99], [-9.68, 3.66, 38.01], [-11.31, 0.03, 36.56], [-8.69, 0.88, 36.83], [-8.59, 4.4, 36.83], [-10.45, 2.59, 36.83], [-6.8, 2.68, 36.83], [-7.71, 3.53, 35.57], [-9.54, 1.75, 35.56], [-9.53, 3.51, 35.57], [-7.73, 1.76, 35.58], [-6.84, 4.36, 34.38], [-10.42, 0.92, 34.37], [-10.42, 4.35, 34.37], [-6.85, 0.92, 34.38], [-8.92, 2.7, 33.17], [-11.33, 3.49, 33.08], [-11.33, 1.82, 33.08], [-7.75, 0.15, 33.11], [-9.48, 0.08, 33.11], [-10.35, 0.97, 31.82], [-6.94, 4.16, 32.08], [-6.72, 0.72, 31.74], [-10.37, 4.39, 31.84], [-9.37, 1.73, 30.56], [-7.81, 3.2, 30.92], [-7.5, 1.52, 30.38], [-9.48, 3.6, 30.53], [-11.32, 0.06, 29.73], [-8.12, 0.51, 29.07], [-8.03, 4.09, 29.45], [-10.53, 2.62, 29.65], [-6.76, 2.95, 29.54], [-4.91, 1.02, 39.03], [-1.56, 4.26, 39.03], [-1.13, 0.64, 38.93], [-5.36, 4.64, 38.95], [-3.89, 1.98, 38.25], [-2.59, 3.29, 38.25], [-2.19, 1.61, 37.99], [-4.29, 3.66, 38.01], [-5.93, 0.03, 36.56], [-3.31, 0.88, 36.83], [-3.2, 4.4, 36.83], [-5.06, 2.59, 36.83], [-1.41, 2.68, 36.83], [-2.33, 3.53, 35.57], [-4.16, 1.75, 35.56], [-4.14, 3.51, 35.57], [-2.34, 1.76, 35.58], [-1.46, 4.36, 34.38], [-5.03, 0.92, 34.37], [-5.03, 4.35, 34.37], [-1.46, 0.92, 34.38], [-3.24, 2.6, 33.17], [-5.88, 3.4, 33.2], [-5.99, 1.74, 33.11], [-2.39, 0.06, 33.16], [-4.1, 0.05, 33.16], [-4.98, 0.93, 31.92], [-1.39, 4.38, 31.97], [-1.5, 0.92, 31.91], [-5.11, 4.38, 31.96], [-4.19, 1.74, 30.63], [-2.36, 3.55, 30.87], [-2.3, 1.74, 30.62], [-4.13, 3.55, 30.87], [-5.63, 0.06, 29.63], [-3.25, 0.58, 29.85], [-3.24, 4.15, 29.49], [-4.96, 2.92, 29.55], [-1.53, 2.92, 29.54]], "relaxed_positions_A": [[-11.32, 5.03, 7.37], [-11.32, 3.22, 7.05], [-9.7, 2.61, 7.85], [-9.7, 0.64, 7.97], [-9.7, 5.19, 9.88], [-9.7, 3.23, 9.8], [-11.31, 2.62, 10.72], [-11.31, 0.64, 10.75], [-11.31, 0.0, 12.61], [-11.31, 3.23, 12.61], [-9.7, 2.6, 13.54], [-9.7, 0.63, 13.54], [-9.7, 0.0, 15.41], [-9.7, 3.23, 15.41], [-11.31, 2.6, 16.34], [-11.31, 0.63, 16.34], [-11.31, 0.0, 18.21], [-11.31, 3.23, 18.21], [-9.7, 2.6, 19.14], [-9.7, 0.63, 19.14], [-9.7, 0.0, 21.0], [-9.7, 3.23, 21.0], [-11.31, 2.6, 21.94], [-11.31, 0.63, 21.94], [-11.31, 0.01, 23.8], [-11.31, 3.24, 23.81], [-12.93, 2.62, 24.73], [-12.93, 0.64, 24.78], [-9.7, 5.23, 26.63], [-9.69, 3.26, 26.58], [-11.31, 2.66, 27.56], [-11.31, 0.47, 27.64], [-8.09, 5.03, 7.37], [-8.08, 3.22, 7.05], [-6.47, 2.61, 7.85], [-6.47, 0.64, 7.97], [-6.47, 5.19, 9.88], [-6.47, 3.23, 9.8], [-8.08, 2.62, 10.72], [-8.08, 0.64, 10.75], [-8.08, 0.0, 12.61], [-8.08, 3.23, 12.61], [-6.46, 2.6, 13.54], [-6.46, 0.63, 13.54], [-6.46, 0.0, 15.41], [-6.46, 3.23, 15.41], [-8.08, 2.6, 16.34], [-8.08, 0.63, 16.34], [-8.08, 0.0, 18.21], [-8.08, 3.23, 18.21], [-6.46, 2.6, 19.14], [-6.46, 0.63, 19.14], [-6.46, 0.0, 21.0], [-6.46, 3.23, 21.0], [-8.08, 2.6, 21.94], [-8.08, 0.63, 21.94], [-8.11, 0.01, 23.78], [-8.1, 3.24, 23.79], [-9.69, 2.62, 24.73], [-9.7, 0.64, 24.78], [-6.57, 5.22, 26.54], [-6.48, 3.25, 26.52], [-8.07, 2.88, 27.66], [-8.19, 0.87, 27.7], [-4.86, 5.03, 7.37], [-4.85, 3.22, 7.05], [-3.23, 2.61, 7.85], [-3.24, 0.64, 7.97], [-3.23, 5.19, 9.88], [-3.23, 3.23, 9.8], [-4.85, 2.62, 10.72], [-4.85, 0.64, 10.75], [-4.85, 0.0, 12.61], [-4.85, 3.23, 12.61], [-3.23, 2.6, 13.54], [-3.23, 0.63, 13.54], [-3.23, 0.0, 15.41], [-3.23, 3.23, 15.41], [-4.85, 2.6, 16.34], [-4.85, 0.63, 16.34], [-4.85, 0.0, 18.21], [-4.85, 3.23, 18.21], [-3.23, 2.6, 19.14], [-3.23, 0.63, 19.14], [-3.23, 0.0, 21.0], [-3.23, 3.23, 21.0], [-4.85, 2.6, 21.94], [-4.85, 0.63, 21.94], [-4.83, 0.01, 23.82], [-4.85, 3.24, 23.79], [-6.48, 2.62, 24.68], [-6.49, 0.64, 24.72], [-3.24, 5.15, 26.75], [-3.23, 3.18, 26.51], [-4.84, 2.61, 27.49], [-5.03, 0.53, 27.62], [-1.62, 5.03, 7.37], [-1.62, 3.22, 7.05], [-0.0, 2.61, 7.85], [-0.01, 0.64, 7.97], [-0.0, 5.19, 9.88], [-0.0, 3.23, 9.8], [-1.62, 2.62, 10.72], [-1.62, 0.64, 10.75], [-1.62, 0.0, 12.61], [-1.62, 3.23, 12.61], [0.0, 2.6, 13.54], [0.0, 0.63, 13.54], [0.0, 0.0, 15.41], [0.0, 3.23, 15.41], [-1.62, 2.6, 16.34], [-1.62, 0.63, 16.34], [-1.62, 0.0, 18.21], [-1.62, 3.23, 18.21], [0.0, 2.6, 19.14], [0.0, 0.63, 19.14], [0.0, 0.0, 21.0], [0.0, 3.23, 21.0], [-1.62, 2.6, 21.94], [-1.62, 0.63, 21.94], [-1.63, 0.01, 23.82], [-1.62, 3.24, 23.79], [-3.23, 2.57, 24.67], [-3.23, 0.59, 24.85], [-16.05, 5.22, 26.55], [-16.15, 3.25, 26.51], [-1.62, 2.6, 27.48], [-1.43, 0.54, 27.62], [-14.55, 5.03, 7.37], [-14.55, 3.22, 7.05], [-12.93, 2.61, 7.85], [-12.94, 0.64, 7.97], [-12.93, 5.19, 9.88], [-12.93, 3.23, 9.8], [-14.55, 2.62, 10.72], [-14.55, 0.64, 10.75], [-14.54, 0.0, 12.61], [-14.54, 3.23, 12.61], [-12.93, 2.6, 13.54], [-12.93, 0.63, 13.54], [-12.93, 0.0, 15.41], [-12.93, 3.23, 15.41], [-14.54, 2.6, 16.34], [-14.54, 0.63, 16.34], [-14.54, 0.0, 18.21], [-14.54, 3.23, 18.21], [-12.93, 2.6, 19.14], [-12.93, 0.63, 19.14], [-12.93, 0.0, 21.0], [-12.93, 3.23, 21.0], [-14.54, 2.6, 21.94], [-14.54, 0.63, 21.94], [-14.52, 0.01, 23.78], [-14.52, 3.24, 23.79], [-16.15, 2.62, 24.68], [-16.13, 0.64, 24.72], [-12.93, 5.23, 26.63], [-12.93, 3.25, 26.59], [-14.56, 2.88, 27.66], [-14.44, 0.87, 27.7], [-15.68, 1.02, 39.09], [-12.33, 4.26, 39.09], [-11.89, 0.64, 38.98], [-16.13, 4.64, 39.0], [-14.66, 1.99, 38.3], [-13.36, 3.3, 38.3], [-12.96, 1.61, 38.04], [-15.06, 3.67, 38.06], [-0.54, 0.03, 36.61], [-14.07, 0.88, 36.88], [-13.97, 4.41, 36.88], [-15.83, 2.6, 36.88], [-12.18, 2.69, 36.88], [-13.09, 3.54, 35.62], [-14.93, 1.75, 35.61], [-14.91, 3.52, 35.62], [-13.11, 1.76, 35.64], [-12.23, 4.36, 34.43], [-15.8, 0.93, 34.43], [-15.8, 4.36, 34.42], [-12.23, 0.93, 34.43], [-13.92, 2.71, 33.33], [-0.56, 3.42, 33.23], [-0.51, 1.76, 33.15], [-13.14, 0.09, 33.14], [-14.88, 0.12, 33.16], [-15.89, 0.77, 31.81], [-12.26, 4.35, 31.87], [-12.28, 0.92, 31.81], [-15.73, 4.21, 32.06], [-15.13, 1.57, 30.45], [-13.15, 3.55, 30.59], [-13.24, 1.6, 30.46], [-14.85, 3.27, 30.94], [-0.82, 0.08, 29.65], [-14.4, 0.57, 29.15], [-14.53, 4.12, 29.48], [-15.85, 2.96, 29.57], [-12.11, 2.57, 29.66], [-10.3, 1.02, 39.09], [-6.94, 4.26, 39.09], [-6.51, 0.64, 38.98], [-10.74, 4.64, 39.0], [-9.27, 1.99, 38.3], [-7.97, 3.3, 38.3], [-7.57, 1.61, 38.04], [-9.67, 3.67, 38.06], [-11.31, 0.03, 36.61], [-8.69, 0.88, 36.88], [-8.59, 4.41, 36.88], [-10.44, 2.6, 36.88], [-6.8, 2.69, 36.88], [-7.71, 3.54, 35.62], [-9.54, 1.75, 35.61], [-9.52, 3.52, 35.62], [-7.72, 1.76, 35.64], [-6.84, 4.36, 34.43], [-10.41, 0.93, 34.43], [-10.41, 4.36, 34.42], [-6.84, 0.93, 34.43], [-8.73, 2.67, 33.31], [-11.32, 3.47, 33.13], [-11.33, 1.79, 33.1], [-7.76, 0.13, 33.16], [-9.5, 0.09, 33.14], [-10.37, 0.92, 31.82], [-6.91, 4.22, 32.07], [-6.77, 0.79, 31.82], [-10.38, 4.35, 31.88], [-9.41, 1.61, 30.48], [-7.8, 3.28, 30.95], [-7.51, 1.57, 30.45], [-9.49, 3.55, 30.59], [-11.32, 0.04, 29.7], [-8.22, 0.57, 29.15], [-8.11, 4.13, 29.49], [-10.52, 2.57, 29.64], [-6.79, 2.96, 29.59], [-4.91, 1.02, 39.09], [-1.56, 4.26, 39.09], [-1.12, 0.64, 38.98], [-5.35, 4.64, 39.0], [-3.89, 1.99, 38.3], [-2.58, 3.3, 38.3], [-2.18, 1.61, 38.04], [-4.29, 3.67, 38.06], [-5.92, 0.03, 36.61], [-3.3, 0.88, 36.88], [-3.2, 4.41, 36.88], [-5.06, 2.6, 36.88], [-1.41, 2.69, 36.88], [-2.32, 3.54, 35.62], [-4.15, 1.75, 35.61], [-4.14, 3.52, 35.62], [-2.34, 1.76, 35.64], [-1.45, 4.36, 34.43], [-5.03, 0.93, 34.43], [-5.02, 4.36, 34.42], [-1.45, 0.93, 34.43], [-3.27, 2.63, 33.3], [-5.91, 3.41, 33.23], [-5.97, 1.75, 33.15], [-2.38, 0.09, 33.2], [-4.1, 0.08, 33.2], [-5.0, 0.92, 31.93], [-1.39, 4.38, 32.01], [-1.48, 0.93, 31.94], [-5.07, 4.36, 32.01], [-4.21, 1.73, 30.65], [-2.32, 3.53, 30.89], [-2.27, 1.74, 30.65], [-4.14, 3.52, 30.89], [-5.65, 0.08, 29.65], [-3.23, 0.62, 29.85], [-3.22, 4.15, 29.54], [-4.98, 2.91, 29.55], [-1.51, 2.92, 29.54]], "largest_force_eV_per_A": 0.072}, "notes_on_the_results": {"warnings": ["The Fermi level has reached r²SCAN's own conduction band, whose carriers hold it back, so the barriers are less sure. The edges are read just behind the relaxed atoms.", "A negative barrier's size isn't reliable, since the edges were corrected after the charge had settled, and the k-mesh misses the band's extremum. It means that there is little or no barrier, and that the other is about the gap."]}, "run_times": ["structure search with the learned potential PET-MAD and D3 (277 atoms): 673 s on 16 vCPUs (AMD EPYC).", "r²SCAN+rVV10 potentials and edges of a bulk crystal in our DFT code (4 atoms): 4 s on 16 vCPUs (AMD EPYC).", "HSE06 band edges of a bulk crystal in our DFT code (4 atoms): 13 s on 16 vCPUs (Intel Xeon).", "r²SCAN+rVV10 relaxation of a slab in our DFT code, 5 runs (117 to 277 atoms): 103 to 3,983 s each on 16 vCPUs (AMD EPYC, Intel Xeon).", "r²SCAN+rVV10 single point of a slab in our DFT code, 2 runs (277 atoms): 230 to 241 s each on 60 vCPUs (Intel Xeon).", "r²SCAN+rVV10 single point of a slab in our DFT code, 3 runs (117 to 160 atoms): 54 to 500 s each on 16 vCPUs (Intel Xeon)."]}